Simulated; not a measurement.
{"subject": "Segregation of Cl to the Σ9 (114)[1-10] symmetric tilt boundary of Rh (fcc)", "series": ["Guests at the Σ9 (114)[1-10] symmetric tilt boundary of Rh (fcc), in which the guest changes", "Cl at the grain boundaries of Rh (fcc), in which the boundary changes", "Cl at the Σ9 (114)[1-10] symmetric tilt boundary of fcc metals, in which the host changes"], "method": "Plane-wave PAW r²SCAN, at a cutoff of 450 eV, with no spin–orbit coupling, zero-point energy or entropy. The periodic cell has 216 sites and one guest for every 1.23 nm² of the boundary, 10.7 Å from its images. Its size is fixed, and its second boundary, whose atoms are held, is 12.3 Å away. The learned potential PET-MAD proposed forms at the boundary from 64 starts. r²SCAN relaxed 8 of those forms, mostly the likeliest to be lowest. The perfect crystal, in a cell of 108 sites, was searched likewise. The starts had the guest both on sites and in holes, and an atom that it replaces goes to the perfect crystal. A guest beside a vacancy wasn't tried, and a large one may lie lower there. Relaxations ran to 0.015 eV/Å, looser than the program's default, on 4 k-points with a Gaussian smearing of 0.25 eV. Each energy is a single point on 20 k-points, at a smearing of 0.15 eV, with a search for lower electronic states, extrapolated to no smearing. In those the program solves a few k-points and interpolates to the rest, which isn't its default, and the search's trials take a coarser mesh. The other cells' meshes are about as dense. The other methods are such single points on r²SCAN's lowest structures, scaled to their own volume of Rh: PBEsol (390 eV, lengths × 0.9943) and RPBE (390 eV, lengths × 1.0142). Neighbours are an element's atoms up to 1.25 times as far as its nearest. A segregation energy is a form's energy less that of the guest's lowest form in the perfect crystal, so a negative one means that the boundary binds it. Whether the guest would dissolve or precipitate isn't tested.", "known_errors": "In our tests on 14 cases in metals, twice the area moved the lowest segregation energy by 0.04 eV on average (6% of the mean size, and at most 0.20 eV), and the change in the work of separation by 0.05 eV on average (5% of the mean size, and at most 0.39 eV). Harder searches on other potentials found a form over 0.05 eV lower, in the bulk or at the boundary, in none of 40 random cases, and on the faces in 1 of 40.", "lab_check": "This sort missed its lab check, of segregation energies in metals. Differences between guests' enthalpies in one metal were off by 0.43 eV, or 139% of their measured size. The median of three of our higher-energy boundaries stood for a polycrystal. Ours is the lowest site's energy at 0 K, while a measurement is made hot, and averages over many sites.", "clean_boundary": {"method": "r²SCAN", "crystal": "fcc", "sigma": 9, "disorientation_deg": 38.94, "energy_J_m2": 1.258, "excess_volume_A": 0.16, "work_of_separation_J_m2": 4.35, "roomiest_hole_radius_A": 2.01, "roomiest_hole_radius_in_the_bulk_A": 1.9, "repeat_in_coincidence_cells": 1, "found_by": "A search of 1,774 trials on interatomic potentials, ranked by the learned PET-MAD, varied the grains' slide, the boundary's number of atoms and its repeat, at the crystal's composition. r²SCAN relaxed the lowest candidates, and this is the lowest of those that ended soundly, or the simplest that ties with it. Another form lies within 3% of its energy."}, "in_the_perfect_crystal": [{"form": "in place of Rh", "r²SCAN": {"site_without_the_guest": {"neighbours": "12 Rh at a mean 2.69 Å", "Voronoi_volume_A3": 13.7}, "guest_off_that_site_A": 0.48, "guest_to_neighbours_A": {"Rh": [2.37, 2.37, 2.41, 2.74, 2.74, 2.78, 2.78, 2.82, 2.82]}, "guest_Voronoi_volume_A3": 14.3, "largest_move_of_the_host_A": 0.08, "guest_Bader_charge_e": -0.4}}], "at_the_boundary": [{"form": "in place of Rh, 2.6 Å from the plane (the roomiest site)", "such_places_per_nm2": 6.53, "r²SCAN": {"site_without_the_guest": {"neighbours": "13 Rh at a mean 2.81 Å", "Voronoi_volume_A3": 15.2}, "guest_off_that_site_A": 0.66, "guest_to_neighbours_A": {"Rh": [2.37, 2.39, 2.41, 2.82, 2.86, 2.91, 2.92]}, "guest_Voronoi_volume_A3": 16.1, "largest_move_of_the_host_A": 0.23, "guest_Bader_charge_e": -0.41, "segregation_energy_eV": -0.97}}, {"form": "in place of Rh, 1.4 Å from the plane", "such_places_per_nm2": 6.53, "r²SCAN": {"site_without_the_guest": {"neighbours": "12 Rh at a mean 2.72 Å", "Voronoi_volume_A3": 14.1}, "guest_off_that_site_A": 0.66, "guest_to_neighbours_A": {"Rh": [2.37, 2.38, 2.45, 2.45, 2.77, 2.78, 2.83, 2.85]}, "guest_Voronoi_volume_A3": 14.8, "largest_move_of_the_host_A": 0.21, "guest_Bader_charge_e": -0.42, "segregation_energy_eV": -0.8}}, {"form": "in place of Rh, 0.7 Å from the plane", "such_places_per_nm2": 6.53, "r²SCAN": {"site_without_the_guest": {"neighbours": "12 Rh at a mean 2.71 Å", "Voronoi_volume_A3": 14.0}, "guest_off_that_site_A": 0.73, "guest_to_neighbours_A": {"Rh": [2.4, 2.4, 2.47, 2.47, 2.55, 2.56, 2.91, 2.91]}, "guest_Voronoi_volume_A3": 14.4, "largest_move_of_the_host_A": 0.19, "guest_Bader_charge_e": -0.43, "segregation_energy_eV": -0.77}}, {"form": "in place of Rh, 0.7 Å from the plane", "such_places_per_nm2": 6.53, "r²SCAN": {"site_without_the_guest": {"neighbours": "11 Rh at a mean 2.67 Å", "Voronoi_volume_A3": 13.9}, "guest_to_neighbours_A": {"Rh": [2.39, 2.46, 2.48, 2.48, 2.78, 2.79, 2.8, 2.8, 2.95, 2.95]}, "guest_Voronoi_volume_A3": 14.5, "largest_move_of_the_host_A": 0.12, "guest_Bader_charge_e": -0.42, "segregation_energy_eV": -0.74}}, {"form": "in place of Rh, 1.9 Å from the plane", "such_places_per_nm2": 6.53, "r²SCAN": {"site_without_the_guest": {"neighbours": "12 Rh at a mean 2.69 Å", "Voronoi_volume_A3": 13.7}, "guest_off_that_site_A": 0.74, "guest_to_neighbours_A": {"Rh": [2.31, 2.39, 2.39, 2.45, 2.46, 2.87, 2.87]}, "guest_Voronoi_volume_A3": 14.1, "largest_move_of_the_host_A": 0.26, "guest_Bader_charge_e": -0.42, "segregation_energy_eV": -0.73}}, {"form": "in place of Rh, 3.2 Å from the plane (the tightest site)", "such_places_per_nm2": 6.53, "r²SCAN": {"site_without_the_guest": {"neighbours": "11 Rh at a mean 2.64 Å", "Voronoi_volume_A3": 13.6}, "guest_off_that_site_A": 0.46, "guest_to_neighbours_A": {"Rh": [2.38, 2.39, 2.47, 2.51, 2.57, 2.8, 2.8, 2.86]}, "guest_Voronoi_volume_A3": 14.2, "largest_move_of_the_host_A": 0.07, "guest_Bader_charge_e": -0.41, "segregation_energy_eV": -0.51}}], "lowest_form": {"segregation_energy_eV": {"r²SCAN": -0.97, "PBEsol": -0.83, "RPBE": -0.87}, "agreement": "The methods agree on the sign. In r²SCAN, PBEsol and RPBE the boundary binds the guest. They span 0.14 eV, or 14% of the largest."}, "cohesion": {"method": "The cell is parted at the weakest cut that was found for the clean boundary (others may be as weak) by 13 Å of vacuum, with a dipole correction, and relaxed. The change in the work of separation is the guest's energy on the faces less that in its lowest form at the boundary (Rice and Wang's measure), so a positive one strengthens it and a negative one embrittles it. This is ideal brittle parting, with no plasticity, and it matters only as far as the guest gathers there. r²SCAN relaxed 6 of the potential's forms on the faces.", "lab_check": "This sort passed its lab check, of the sign of a guest's effect on cohesion in metals. Most of those measurements are loose, and the size of the change is unchecked.", "doubts": ["Some of these results are doubtful; see the notes after them."], "with_the_guest_in_its_lowest_form_on_or_just_under_either_face": {"form": "added, 1.9 Å beyond the outermost plane of a face", "r²SCAN": {"guest_to_neighbours_A": {"Rh": [2.35, 2.35]}, "largest_move_of_the_host_A": 0.06, "guest_Bader_charge_e": -0.45, "change_in_work_function_eV": 0.31, "segregation_energy_eV": -5.35}, "change_in_work_of_separation_eV_per_guest": {"r²SCAN": -4.38, "PBEsol": -4.41, "RPBE": -4.3}, "at_this_coverage": {"r²SCAN": {"J_m2": -0.57, "percent_of_the_clean_work": -13.2}}, "agreement": "The methods agree on the sign. In r²SCAN, PBEsol and RPBE it lowers the work of separation of the boundary. They span 0.11 eV, or 2% of the largest."}, "with_the_guest_left_where_that_cut_finds_it": {"form": "1.8 Å beyond the outermost plane of a face, with one Rh site left empty 3.3 Å away", "r²SCAN": {"site_without_the_guest": {"neighbours": "10 Rh at a mean 2.68 Å"}, "guest_off_that_site_A": 3.28, "guest_to_neighbours_A": {"Rh": [2.33, 2.33]}, "largest_move_of_the_host_A": 0.06, "guest_Bader_charge_e": -0.45, "change_in_work_function_eV": 0.21, "segregation_energy_eV": -4.07}, "change_in_work_of_separation_eV_per_guest": {"r²SCAN": -3.1, "PBEsol": -2.88, "RPBE": -3.12}, "at_this_coverage": {"r²SCAN": {"J_m2": -0.41, "percent_of_the_clean_work": -9.3}}, "agreement": "The methods agree on the sign. In r²SCAN, PBEsol and RPBE it lowers the work of this parting, which isn't the easiest. They span 0.24 eV, or 8% of the largest."}, "notes_on_the_results": {"doubts": ["In r²SCAN, on the faces, the cell without the guest is magnetic, which may be an artefact.", "So its faces are metastable, and the value of a guest that disturbs them is unsure by up to about 0.5 eV."]}}, "structure": {"about": "The lowest form at the boundary, relaxed in r²SCAN, in Å, from the guest outwards. The boundary is normal to z.", "cell": [[10.75, 0.0, 0.0], [5.375, 11.402, 0.0], [0.0, 0.0, 24.504]], "atoms": "Cl 0.00 0.00 0.00; Rh -2.29 -0.17 0.59; Rh -0.84 1.82 -1.30; Rh -0.84 -0.76 -2.13; Rh 0.52 -2.67 -0.74; Rh 0.52 2.65 0.92; Rh 1.91 1.77 -1.29; Rh 1.90 -0.73 -2.10; Rh -0.84 1.24 2.64; Rh -0.84 -2.45 1.64; Rh 3.18 -0.12 0.46; Rh 1.86 -2.39 1.60; Rh 1.86 1.21 2.61; Rh 0.51 -0.95 3.27; Rh -2.17 -2.63 -0.73; Rh -2.17 2.62 0.89; Rh 0.53 1.16 -3.52; Rh -2.17 -0.95 3.28; Rh -3.53 1.73 -1.24; Rh -3.52 -0.72 -2.04; Rh 3.18 -2.59 -0.73; Rh 3.18 2.59 0.87; Rh -2.19 1.16 -3.54; Rh -0.83 4.36 -0.58; Rh -0.83 -3.24 -3.01; Rh -3.54 -2.36 1.58; Rh -3.53 1.20 2.60; Rh 0.52 -1.33 -4.33; Rh 0.52 3.65 -2.73; Rh 3.18 -0.95 3.27; Rh -0.83 -4.66 0.39; Rh 1.86 4.34 -0.59; Rh 1.86 -3.23 -3.01; Rh -4.89 -0.11 0.39; Rh 3.22 1.16 -3.53; Rh -2.17 -1.32 -4.32; Rh 1.86 -4.64 0.39; Rh 4.55 1.73 -1.24; Rh -2.17 3.63 -2.72; Rh 4.55 -0.73 -2.03; Rh 0.51 1.10 4.89; Rh 0.51 3.41 3.73; Rh -0.84 4.72 1.96; Rh 4.53 1.19 2.58; Rh 0.50 -4.58 2.72; Rh -0.84 -3.06 4.35; Rh 1.85 4.70 1.96; Rh -2.19 1.10 4.89; Rh 0.51 -5.17 -1.82; Rh -2.19 3.42 3.74; Rh 3.21 -1.32 -4.32; Rh 3.21 3.64 -2.73; Rh -4.86 -2.61 -0.74; Rh 1.85 -3.06 4.34; Rh -3.51 -3.22 -3.00; Rh -2.19 -4.59 2.72; Rh -3.52 -4.63 0.39; Rh -0.83 0.58 -5.80; Rh -2.17 -5.16 -1.82; Rh -0.83 3.03 -4.99; Rh 3.20 1.10 4.88; Rh -4.87 -0.95 3.27; Rh 3.20 3.41 3.73; Rh 0.51 -1.34 5.82; Rh 1.86 0.58 -5.80; Rh 1.86 3.03 -5.00; Rh 3.20 -4.57 2.71; Rh 4.54 4.32 -0.59; Rh -2.18 -1.34 5.82; Rh -3.52 -3.05 4.34; Rh 5.89 2.61 0.88; Rh 0.51 -3.93 -5.20; Rh -4.86 -1.32 -4.31; Rh 3.20 -1.34 5.82; Rh -3.51 0.57 -5.80; Rh -0.83 -2.03 -6.44; Rh 4.54 4.69 1.95; Rh -3.52 3.03 -4.99; Rh -0.83 3.10 6.02; Rh -6.22 -2.33 1.56; Rh -2.18 -3.93 -5.19; Rh -0.83 5.54 -4.01; Rh 5.89 1.15 -3.52; Rh 1.86 -2.03 -6.44; Rh 1.85 3.10 6.02; Rh 1.86 5.54 -4.01; Rh -0.83 0.55 7.08; Rh -4.87 -4.55 2.70; Rh 3.20 -3.93 -5.19; Rh -4.86 -5.16 -1.82; Rh 1.85 0.55 7.08; Rh 4.55 0.57 -5.80; Rh 4.55 3.03 -5.00; Rh 5.89 3.63 -2.72; Rh -0.84 5.60 4.87; Rh 0.51 -3.95 6.47; Rh -6.21 -3.22 -3.00; Rh -3.53 -2.04 -6.44; Rh -3.52 3.10 6.02; Rh 1.85 5.60 4.87; Rh -4.87 -1.34 5.82; Rh 5.88 1.10 4.88; Rh 5.88 3.40 3.72; Rh -6.21 -4.62 0.39; Rh 0.51 2.43 -7.42; Rh -2.18 -3.95 6.47; Rh -3.52 0.55 7.08; Rh 0.51 -0.32 -7.91; Rh 0.51 4.93 -6.26; Rh -2.17 2.43 -7.42; Rh -4.86 -3.93 -5.19; Rh 4.54 3.10 6.02; Rh -6.21 -3.05 4.34; Rh 4.54 5.53 -4.01; Rh -2.18 -0.32 -7.91; Rh 3.20 -3.95 6.47; Rh -0.83 -2.06 7.95; Rh -2.17 4.93 -6.26; Rh 1.85 -2.06 7.95; Rh 4.54 0.55 7.08; Rh 3.20 2.43 -7.41; Rh 7.23 4.33 -0.58; Rh 3.20 -0.32 -7.91; Rh 3.20 4.93 -6.26; Rh 0.51 2.49 8.26; Rh -0.83 -4.47 -7.40; Rh 4.54 5.59 4.88; Rh 7.22 4.70 1.95; Rh 1.86 -4.47 -7.40; Rh 0.51 5.00 7.28; Rh -2.18 2.49 8.26; Rh -3.53 -2.06 7.95; Rh -4.87 -3.95 6.46; Rh -2.18 5.00 7.29; Rh -6.20 -2.03 -6.44; Rh 3.20 2.49 8.26; Rh 0.51 -0.17 9.25; Rh -4.86 -0.32 -7.91; Rh -7.55 -5.16 -1.82; Rh -3.52 -4.47 -7.40; Rh -0.83 -2.41 -8.98; Rh 3.19 5.00 7.28; Rh 1.86 -2.41 -8.98; Rh -2.18 -0.17 9.26; Rh -0.83 1.15 -9.57; Rh -0.83 4.64 -8.55; Rh 5.89 2.43 -7.41; Rh 3.20 -0.17 9.26; Rh 1.86 1.15 -9.57; Rh -0.83 -4.53 8.75; Rh 1.86 4.64 -8.55; Rh 5.89 4.93 -6.27; Rh -3.52 -2.41 -8.98; Rh 7.23 5.54 -4.01; Rh 1.85 -4.53 8.75; Rh -3.52 1.15 -9.57; Rh -6.21 -2.06 7.95; Rh 7.22 5.60 4.87; Rh 5.88 2.49 8.26; Rh -4.87 -0.17 9.25; Rh -3.52 -4.53 8.75; Rh -0.83 4.39 9.55; Rh 0.51 -2.66 10.22; Rh 5.88 5.00 7.29; Rh -0.83 1.77 10.43; Rh -6.21 -4.47 -7.40; Rh 4.54 1.15 -9.57; Rh 1.85 4.39 9.55; Rh 0.51 -4.55 -9.70; Rh 4.54 4.64 -8.55; Rh 1.85 1.77 10.43; Rh 0.51 -1.06 -10.72; Rh -2.18 -2.66 10.22; Rh 0.51 3.29 -10.29; Rh -2.18 -4.55 -9.70; Rh -2.18 -1.06 -10.72; Rh -2.18 3.29 -10.29; Rh 3.20 -2.66 10.22; Rh -3.52 1.77 10.44; Rh -6.21 -2.41 -8.98; Rh 3.20 -4.55 -9.70; Rh 3.20 -1.06 -10.72; Rh 3.20 3.29 -10.29; Rh 4.54 4.39 9.55; Rh 4.54 1.77 10.44; Rh -0.83 -0.77 11.50; Rh -4.87 -2.66 10.22; Rh -6.21 -4.54 8.75; Rh 1.85 -0.77 11.50; Rh -4.86 -4.55 -9.70; Rh -4.86 -1.06 -10.72; Rh 0.51 1.23 -11.87; Rh -3.52 -0.77 11.50; Rh 7.23 4.64 -8.55; Rh -2.18 1.23 -11.87; Rh 0.51 -5.12 11.03; Rh 0.51 3.67 11.68; Rh 5.89 3.29 -10.29; Rh -0.83 -3.27 -11.86; Rh -2.18 -5.12 11.03; Rh 3.20 1.23 -11.87; Rh 4.54 -0.77 11.50; Rh -2.18 3.67 11.68; Rh 1.85 -3.27 -11.86; Rh -0.83 5.38 -11.36; Rh 3.20 3.67 11.68; Rh 1.86 5.38 -11.36; Rh 7.23 4.39 9.55; Rh -3.52 -3.27 -11.85; Rh -4.87 -5.12 11.03; Rh 5.88 1.23 -11.87; Rh 4.54 5.38 -11.36; Rh 5.88 3.67 11.68; Rh -6.21 -3.27 -11.86; Rh -7.55 -5.12 11.03; Rh 7.23 5.38 -11.36"}, "run_times": ["relaxations with the learned potential PET-MAD, which propose the guest's sites, 3 runs (108 to 216 atoms): 111 to 836 s each on 16 vCPUs (AMD EPYC).", "r²SCAN relaxation, 4 runs (108 to 109 atoms): 100 to 309 s each on 8 vCPUs (AMD EPYC).", "r²SCAN single point, with a search for lower electronic states, in the DFT code, 11 runs (108 to 217 atoms): 33 to 317 s each on one H200.", "r²SCAN single point, with a search for lower electronic states, in the DFT code (108 atoms): 35 s on one H100.", "PBEsol stresses of the perfect crystal, for its lattice, in the DFT code (1 atoms): 6 s on 16 vCPUs (AMD EPYC).", "PBEsol single point, with a search for lower electronic states, in the DFT code, 7 runs (108 to 217 atoms): 20 to 65 s each on one H200.", "RPBE stresses of the perfect crystal, for its lattice, in the DFT code (1 atoms): 5 s on 16 vCPUs (AMD EPYC).", "RPBE single point, with a search for lower electronic states, in the DFT code (108 atoms): 22 s on one H100.", "RPBE single point, with a search for lower electronic states, in the DFT code, 6 runs (108 to 217 atoms): 19 to 65 s each on one H200.", "r²SCAN relaxation, 10 runs (216 to 217 atoms): 402 to 753 s each on 16 vCPUs (AMD EPYC, Intel Xeon).", "r²SCAN single point, with a search for lower electronic states, in the DFT code (216 atoms): 1,462 s on 32 vCPUs (Intel Xeon).", "r²SCAN relaxation, 8 runs (216 to 217 atoms): 50 to 99 s each on one H200."]}